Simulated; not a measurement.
{"property": "local vibrational modes of a defect", "host": "zinc-blende BAs", "formula": "BAs", "defect": "a vacancy of B paired with an interstitial H", "symbol": "v_B–H_i", "charge": "0", "space_group_of_the_host": "F-43m", "series": ["Local modes of an interstitial H paired with another defect, in zinc-blende BAs", "Local modes of v_B–H_i in zinc-blende BAs, by charge", "Local modes of v_B–H_i(0) across hosts"], "method": "Every value is calculated by DFT, and not measured, in the plane-wave PAW program VASP 6.6.1, and is in the meta-GGA r²SCAN unless it's under another method's name. The cell has 64 sites, on the lattice of r²SCAN in our DFT code, with a shifted 2×2×2 k-mesh, a cutoff of 500 eV and the PAW files As_GW, B_GW and H_GW. Each run began with a rough one in PBEsol. The form and spin that it starts from were the lowest at this charge in HSE06, in a search of many sites, shapes and spins in our DFT code, on an earlier build, in which this charge is stable for some Fermi levels. That leaves out states whose carrier spreads into the host's bands. Such a search misses a lower form in about 4% of cases. r²SCAN relaxed that start, and moved the light atom (H#1) by ±0.02 Å along three axes. The other force constants began as the perfect supercell's in r²SCAN, with guessed springs for new bonds. Those that a local mode needs were then calculated, by further moves along it, until at least 95% of it lay along calculated moves. That analysis is by our own code. To compare methods, r²SCAN, the screened hybrid HSE06 and the GGAs PBEsol and RPBE were each set to relax the defect in a cell of 64 sites with one k-point, and to move it there along the highest of those modes, up to three (only the highest of a degenerate set), allowing for a small change in their shape. All keep that one lattice. Each method's own would change its values. A stretch's anharmonic levels solve Schrödinger's equation on r²SCAN's curve along that mode alone. That leaves out its coupling to bends, rotation and the neighbours' own motion, which matters most for H between two atoms or in a strong hydrogen bond. There is no dispersion term, spin–orbit coupling, temperature or zero-point expansion of the lattice.", "lab_check": "For modes of H, r²SCAN passed a check against 43 measured lines, mostly stretches, in Si, Ge, III–V and II–VI compounds and oxides. Taking the anharmonic fundamental where one is given, it was 3.3% off on average and 12% at worst, and its changes between defects in one host were 15% off, with the right sign in all 61 that were over 3%. Ten of those stretches have only a harmonic value, which was 5% too high on average. With the same anharmonic shifts, HSE06 was about 4% off (mostly too high), PBEsol 6% (mostly too low) and RPBE 3%. Over both H and heavier atoms, 45 isotope shifts were 4.6% off. Most of the measured lines were read in abstracts, reviews and tables, and no mode in a gap of the host's bands was among them.", "known_error": "No larger cell was tried in this host. In silicon, a cell of this size with this k-mesh mostly gave wavenumbers up to 3% lower than one of 216 sites, and another structure for H beside Pt or Ag. Harder PAW files at 950 eV changed 115 defects' modes by 0.5% on average and 7% at most. Moving every atom changed three defects' by at most 0.2%. A mode near a band's edge can count as local in one cell and not in another, and one can be missed if it's weakly localised, above all in a gap, or if it lies mostly on a displaced neighbour. Under 1,000 cm⁻¹ HSE06's values, which come from its forces, are now and then rough. ", "definitions": "A local mode here lies outside the perfect crystal's phonon bands (over 1% above their top, or in a gap and 2.5% clear of them), and has at least 30% of its kinetic energy on the light atoms and their neighbours. The defect's other atoms may have modes of their own, which are given apart, and only where they were calculated and lie over 2% above the bands. The point group is that of the atoms within about 3 Å of the defect, to 0.05 Å. Modes that it makes degenerate are given as one, at their mean, since the cell's shape and its k-points can split them, and can lower the point group too. Wavenumbers are harmonic unless they're called anharmonic, and are for each element's commonest isotope. Whether a mode shows in infrared absorption or Raman scattering isn't calculated. A light atom's force constants and own wavenumbers are with every other atom held, along its three principal axes, and aren't lines of a spectrum. Its quartiles are those of the wavenumbers among which its kinetic energy along that axis is shared once all atoms move. Inside the host's bands these are rough, since they rest mostly on the perfect crystal's force constants, and are no sharp lines. A small v is a vacancy.", "structure_in_r²SCAN": {"shape": "One H lies between the sites, with 1 As at 1.50 Å. A 4-fold site of B is empty, 0.76 Å from the H.", "point_group": "C3v", "atoms_Å": {"H#1": "0.000 0.000 0.000", "As#2": "-0.866 -0.866 0.866", "B#3": "0.434 -1.988 1.988", "B#4": "-1.988 0.434 1.988", "B#5": "-1.988 -1.988 -0.433", "As#6": "1.655 -0.733 -1.653", "As#7": "1.653 1.653 0.734", "As#8": "-0.733 1.655 -1.653"}, "largest_force_left_eV/Å": 0.002}, "electrons_in_r²SCAN": {"net_spin_μB": 2, "moments_in_the_atoms'_spheres_μB": {"As#6": 0.21, "As#7": 0.21, "As#8": 0.21}, "least_gap_within_one_spin_at_the_k_point_eV": 0.38, "energies_of_other_net_spins_above_it_unrelaxed_with_64_sites_and_one_k_point_eV": {"0 μB, with every electron paired (opposed spins weren't tried, and may lie lower)": 0.26, "4 μB": 2.51}}, "top_of_the_host's_phonon_bands_in_r²SCAN": "732 cm⁻¹, from the force constants of a perfect cell of 216 sites. Those lack the long-range field of the longest longitudinal optical waves, which may lie higher, or in a gap. Without that field a gap among the optical bands can also close, and a mode in it then isn't listed.", "local_modes": [{"r²SCAN_wavenumber_cm⁻¹": 2134, "degeneracy": 1, "lies": "192% above the host's phonon bands", "motion": "It mainly stretches As#2–H#1.", "shares_of_its_kinetic_energy": {"H#1": 0.99}, "moves_for_a_longest_of_1": {"H#1": "0.58 0.58 -0.58"}, "changes_of_bonds_with_those_moves": {"H#1–As#2": 1.01}, "direction_of_H#1's_move": "0° from a ⟨111⟩ direction", "isotopes_in_r²SCAN": [{"change": "D in place of H at H#1", "wavenumber_cm⁻¹": 1519, "shift_cm⁻¹": -614.4, "ratio_of_H's_to_D's": 1.404}], "anharmonic_in_r²SCAN": {"fundamental_cm⁻¹": 1904, "change_from_the_harmonic_%": -10.8, "first_overtone_cm⁻¹": 3509, "fundamental_with_D_cm⁻¹": 1407, "ratio_of_H's_to_D's": 1.353, "change_in_As#2–H#1_in_Å_and_energy_in_eV": ["-0.321 1.628", "-0.160 0.297", "0.000 0.000", "0.160 0.150", "0.321 0.404", "0.481 0.596", "0.642 0.678", "0.802 0.662"], "notes": ["The curve turns down again within its points, towards a second well.", "Of the terms that are left out, the neighbours' giving way to its mean pull would by itself lower it by roughly 1%."]}, "by_method_with_64_sites_and_one_k_point_cm⁻¹": {"r²SCAN": 2114, "HSE06": 2137, "PBEsol": 1942, "RPBE": 2025}, "methods'_range_as_%_of_their_mean": 9.5}, {"r²SCAN_wavenumber_cm⁻¹": 517, "degeneracy": 2, "split_in_this_cell_into_cm⁻¹": [517, 516], "lies": "in the gap between the host's phonon bands, from 324 to 615 cm⁻¹", "motion": "H#1 moves across its bond to As#2: a bend, or wag.", "shares_of_its_kinetic_energy": {"H#1": 0.7, "B#3": 0.07, "B#5": 0.07, "B#4": 0.07, "As#2": 0.02}, "isotopes_in_r²SCAN": [{"change": "D in place of H at H#1", "wavenumber_cm⁻¹": 390, "shift_cm⁻¹": -126.1, "ratio_of_H's_to_D's": 1.323}], "note": "In a cell of 64 sites with one k-point it changed its shape, or by over 6%, so its value is less sure, and the methods aren't compared on it."}], "light_atoms_in_r²SCAN": [{"atom": "H#1", "neighbours_Å": {"As#2": 1.5}, "principal_axes": [{"axis": "-0.58 -0.58 0.58", "force_constant_eV/Å²": 16.7, "own_wavenumber_cm⁻¹": 2120, "quartiles_cm⁻¹": [2130, 2130, 2130]}, {"axis": "0.26 0.54 0.80", "force_constant_eV/Å²": 1.18, "own_wavenumber_cm⁻¹": 563, "quartiles_cm⁻¹": [520, 520, 620]}, {"axis": "-0.78 0.61 -0.17", "force_constant_eV/Å²": 1.17, "own_wavenumber_cm⁻¹": 562, "quartiles_cm⁻¹": [520, 520, 630]}], "harmonic_zero_point_energy_saved_by_D_meV": 58}], "bonds_by_method_with_64_sites_and_one_k_point_Å": {"H#1–As#2": {"r²SCAN": 1.508, "HSE06": 1.51, "PBEsol": 1.54, "RPBE": 1.527}}, "host_crystal": {"primitive_cell_Å": ["2.3922 -2.3922 0.0000", "-2.3922 0.0000 -2.3922", "2.3922 2.3922 0.0000"], "supercell_matrices": {"64 sites": [[-2, 0, 2], [-2, 0, -2], [-2, -4, -2]]}}, "run_times": ["r²SCAN relaxation, force constants and local modes, in VASP, in the small cell, on a 2×2×2 k-mesh (64 atoms): 2,059 s on 32 vCPUs (Intel Xeon).", "r²SCAN relaxation and displacements, in VASP, in the small cell (64 atoms): 279 s on 16 vCPUs (AMD EPYC).", "HSE06 relaxation and displacements, in VASP, in the small cell (64 atoms): 481 s on 32 vCPUs (AMD EPYC).", "PBEsol relaxation and displacements, in VASP, in the small cell (64 atoms): 152 s on 16 vCPUs (AMD EPYC).", "RPBE relaxation and displacements, in VASP, in the small cell (64 atoms): 183 s on 16 vCPUs (AMD EPYC).", "r²SCAN single point at another spin, in VASP, in the small cell, 2 runs (64 atoms): 41 to 53 s each on 16 vCPUs (AMD EPYC)."]}